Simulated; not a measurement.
{"series": "Ordered monolayers: R–OH → RO* + ½ H₂; bare Au(111); 4.58 molecules per nm²", "what_changes": "the tail", "about": "These values are gathered from the members' own records, and the series may have further members that aren't given here. A pair of members is compared in the methods that have both. The methods disagree on it if two put it in opposite orders, each by more than any stated margin, and it's otherwise too close to tell if one is within that margin. Signs are counted likewise. A percentage is null where the mean size is within the margin. Agreement between methods doesn't show that they're right.", "quantities": [{"quantity": "the energy of the equation, per molecule, in eV", "methods_and_checks": ["Plane-wave PAW DFT in VASP 6.6.1, at 0 K with no vibrations. rev-vdW-DF2 relaxed the structures, and r²SCAN+rVV10, optB88-vdW and BEEF-vdW are single points on those. These calculations missed our marks against measured monolayers, as their changes of work function are off by 69 to 87%, mostly too negative, and their energies are unchecked. A second, harder search of 55 random layers found a packing over 0.1 eV lower for 3 of them, by up to 0.3 eV (16%). It moved their changes of work function, which depend strongly on the packing, by about 0.14 eV (12%) on average, and by up to 1.6 eV."], "members": [{"member": "R = butyl", "rev-vdW-DF2": 0.56, "r²SCAN+rVV10": 0.53, "optB88-vdW": 0.39, "BEEF-vdW": 0.88}, {"member": "R = phenyl", "rev-vdW-DF2": 0.45, "r²SCAN+rVV10": 0.38, "optB88-vdW": 0.28, "BEEF-vdW": 0.78}, {"member": "R = octyl", "rev-vdW-DF2": 0.23, "r²SCAN+rVV10": 0.19, "optB88-vdW": -0.09, "BEEF-vdW": 0.66}, {"member": "R = dodecyl", "rev-vdW-DF2": -0.13, "r²SCAN+rVV10": -0.19, "optB88-vdW": -0.59, "BEEF-vdW": 0.39}, {"member": "R = octadecyl", "rev-vdW-DF2": -0.65, "r²SCAN+rVV10": -0.71, "optB88-vdW": -1.32, "BEEF-vdW": 0.04}], "agreement": {"margin": 0.1, "all methods": {"on_each_member's_sign": {"agree": 2, "disagree": 1, "too_close_to_tell": 2}, "on_each_pair's_order": {"agree": 9, "disagree": 0, "too_close_to_tell": 1}}, "r²SCAN+rVV10 against rev-vdW-DF2": {"on_each_member's_sign": {"agree": 5, "disagree": 0}, "on_each_pair's_order": {"agree": 10, "disagree": 0}, "mean_difference": -0.052, "mean_absolute_difference_as_percent_of_the_mean_size": 12.9, "mean_absolute_difference_in_changes_between_members_as_percent_of_their_mean_size": 3.3}, "optB88-vdW against rev-vdW-DF2": {"on_each_member's_sign": {"agree": 4, "disagree": 0, "too_close_to_tell": 1}, "on_each_pair's_order": {"agree": 10, "disagree": 0}, "mean_difference": -0.358, "mean_absolute_difference_as_percent_of_the_mean_size": 88.6, "mean_absolute_difference_in_changes_between_members_as_percent_of_their_mean_size": 43.0}, "BEEF-vdW against rev-vdW-DF2": {"on_each_member's_sign": {"agree": 3, "disagree": 1, "too_close_to_tell": 1}, "on_each_pair's_order": {"agree": 9, "disagree": 0, "too_close_to_tell": 1}, "mean_difference": 0.458, "mean_absolute_difference_as_percent_of_the_mean_size": 113.4, "mean_absolute_difference_in_changes_between_members_as_percent_of_their_mean_size": 31.0}}}, {"quantity": "the change of work function, in eV", "methods_and_checks": ["Plane-wave PAW DFT in VASP 6.6.1, at 0 K with no vibrations. rev-vdW-DF2 relaxed the structures, and r²SCAN+rVV10, optB88-vdW and BEEF-vdW are single points on those. These calculations missed our marks against measured monolayers, as their changes of work function are off by 69 to 87%, mostly too negative, and their energies are unchecked. A second, harder search of 55 random layers found a packing over 0.1 eV lower for 3 of them, by up to 0.3 eV (16%). It moved their changes of work function, which depend strongly on the packing, by about 0.14 eV (12%) on average, and by up to 1.6 eV."], "members": [{"member": "R = butyl", "rev-vdW-DF2": -0.92, "r²SCAN+rVV10": -0.78, "optB88-vdW": -0.87, "BEEF-vdW": -0.69}, {"member": "R = phenyl", "rev-vdW-DF2": -0.66, "r²SCAN+rVV10": -0.47, "optB88-vdW": -0.58, "BEEF-vdW": -0.41}, {"member": "R = octyl", "rev-vdW-DF2": -0.84, "r²SCAN+rVV10": -0.7, "optB88-vdW": -0.78, "BEEF-vdW": -0.61}, {"member": "R = dodecyl", "rev-vdW-DF2": -0.93, "r²SCAN+rVV10": -0.78, "optB88-vdW": -0.88, "BEEF-vdW": -0.7}, {"member": "R = octadecyl", "rev-vdW-DF2": -0.93, "r²SCAN+rVV10": -0.79, "optB88-vdW": -0.94, "BEEF-vdW": -0.7}], "agreement": {"margin": 0.3, "all methods": {"on_each_member's_sign": {"agree": 5, "disagree": 0}, "on_each_pair's_order": {"agree": 0, "disagree": 0, "too_close_to_tell": 10}}, "r²SCAN+rVV10 against rev-vdW-DF2": {"on_each_member's_sign": {"agree": 5, "disagree": 0}, "on_each_pair's_order": {"agree": 0, "disagree": 0, "too_close_to_tell": 10}, "mean_difference": 0.152, "mean_absolute_difference_as_percent_of_the_mean_size": 17.8, "mean_absolute_difference_in_changes_between_members_as_percent_of_their_mean_size": null}, "optB88-vdW against rev-vdW-DF2": {"on_each_member's_sign": {"agree": 5, "disagree": 0}, "on_each_pair's_order": {"agree": 0, "disagree": 0, "too_close_to_tell": 10}, "mean_difference": 0.046, "mean_absolute_difference_as_percent_of_the_mean_size": 5.8, "mean_absolute_difference_in_changes_between_members_as_percent_of_their_mean_size": null}, "BEEF-vdW against rev-vdW-DF2": {"on_each_member's_sign": {"agree": 5, "disagree": 0}, "on_each_pair's_order": {"agree": 0, "disagree": 0, "too_close_to_tell": 10}, "mean_difference": 0.234, "mean_absolute_difference_as_percent_of_the_mean_size": 27.3, "mean_absolute_difference_in_changes_between_members_as_percent_of_their_mean_size": null}}}]}